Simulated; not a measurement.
{"property": "nucleation of a metal on a surface: a small cluster, flat against heaped", "metal": "Bi", "atoms": 2, "substrate": "graphene", "series": ["Bi clusters on graphene, by the number of atoms", "Clusters of 2 atoms on graphene, by the metal", "Clusters of 2 Bi atoms, by the substrate"], "slab": "It's one free-standing layer. Its cell has 50 atoms.", "method": "Plane-wave PAW DFT, with a dipole correction, a 4×4 k-mesh and 0.05 eV of Gaussian smearing, from which the energies are extrapolated to none. r²SCAN+rVV10 (cutoff 450 eV) chose the structures. PBEsol (420 eV) and rev-vdW-DF2 (420 eV) relaxed those again wherever they give a value, with no wider search. Each of these has its own lattice constant. In the DFT code each final energy had a search for lower electronic states with collinear spins, which doesn't try every magnetic order. There is no spin–orbit, zero-point or thermal term, and no vibrations were calculated. The free atom is in each method's lowest state, which needn't be the real atom's.", "search": "The learned potentials PET-MAD-S v1.6.0 and PET-OMat-S v1.0.0 (with D3) and a third one relaxed 326 random, grown and altered starts, and any that split or came within 4.3 Å of its periodic image was dropped. r²SCAN+rVV10 at 450 eV on a 2×2 k-mesh shifted off Γ began to relax 7 of their low structures, and went on with 4, of which 2 had the full settings. A potential also chose some of the relaxations' steps, but every structure here ends on DFT's own forces (at most 0.06 eV/Å, or 0.08 in the other relaxed methods).", "definitions": "A cluster is heaped if an atom sits on top of others, or stands over 1.2 Å above one and clearly further from the slab, so an upright one counts. Any other is called flat, and can be tilted, puckered or even three-dimensional. Either may be a saddle. One under which a bond of the slab has parted counts apart, as reacted. Reactions, alloying and defects weren't searched for. But for their difference, the energies are of the lower of flat and heaped, and a positive binding is a gain.", "known_errors": "This method missed our own marks against measurements. In r²SCAN+rVV10, dimers' binding on metals had a median error of 47% (0.09 eV; always guessing the measured median gives 34%), too strong in 6 of 14, with the right sign in 10 of 11 changes over 0.1 eV. Lone atoms' binding, nearly all on metals, had a median error of 26% (0.53 eV; always guessing the measured median gives 15%), too strong in 21 of 26, with the right sign in 48 of 62 changes over 0.1 eV. Whether the flat cluster of six is the lower gave the observed wetting in 50 of 59 pairs, and wrongly said 'wets' in 9 and 'does not wet' in 0, while guessing that metals alone are wetted gets 50. No nitride, silica or passivated face was among these. A search of twice the effort from another seed, on 25 random pairs of this sort, ended over 0.1 eV lower for 8 of 129 structures and as much higher for 1 (by at most 1.2 eV, or 11% of that one's binding against free atoms). It found 6 forms that the first hadn't, and missed 3. With a denser mesh (and a metal one layer thicker) or a wider sheet, the binding per atom of 12 clusters of four against free atoms moved by at most 0.09 eV (2%). Heaped less flat moved by at most 0.11 eV (10% of its mean size), but for one case whose new search missed the lowest heap, by 2.0 eV.", "energies_eV": {"binding per atom, against lone adatoms": {"r²SCAN+rVV10": 1.12, "PBEsol": 1.54, "rev-vdW-DF2": 1.46}, "binding of the last atom, against a lone adatom": {"r²SCAN+rVV10": 2.23, "PBEsol": 3.09, "rev-vdW-DF2": 2.92}, "binding per atom, against free atoms": {"r²SCAN+rVV10": 1.3, "PBEsol": 1.58, "rev-vdW-DF2": 1.64}}, "agreement_on_the_sign": {"binding per atom, against lone adatoms": "all 3 methods agree"}, "forms_not_found": {"heaped": "The potentials' search gave no heaped structure, so DFT tried none."}, "structures_in_r²SCAN+rVV10": {"surface_cell_ang": [[12.27, 0.0], [6.14, 10.63]], "flat": {"shape": "a line", "raised_atoms": 0, "distances_between_neighbours_ang": [2.66], "each_atom's_nearest_in_the_slab_ang": ["C 3.75", "C 3.75"], "heights_over_the_clean_slab's_highest_atom_but_H_ang": [3.65, 3.65], "largest_move_of_a_slab_atom_but_H_ang": 0.03, "bader_charge_e": 0.04, "atoms'_Hirshfeld_moments_muB": [0.8, -0.8], "moment_of_the_cell_muB": 0.0, "work_function_eV": 4.42, "binding_within_the_cluster_lifted_off_and_frozen_eV": 2.24, "binding_of_that_frozen_cluster_to_the_slab_eV": 0.35, "distance_to_its_periodic_image_ang": 9.6, "atoms_from_its_middle_ang": ["Bi 0.64 -1.16 0.00", "Bi -0.64 1.16 0.00"], "nearest_slab_atoms_ang": ["C 0.01 1.42 -3.68", "C 0.00 -1.42 -3.68", "C -1.22 0.71 -3.68", "C 1.23 -0.71 -3.68", "C 0.00 2.83 -3.67", "C 0.00 -2.84 -3.67", "C -2.45 1.42 -3.67", "C 2.46 -1.42 -3.67", "C 1.23 0.71 -3.69", "C -1.22 -0.71 -3.69"]}}, "lone_adatom": {"binding_against_the_free_atom_eV": {"r²SCAN+rVV10": 0.18, "PBEsol": 0.04, "rev-vdW-DF2": 0.19}, "in_r²SCAN+rVV10": {"each_atom's_nearest_in_the_slab_ang": ["C 3.87"], "heights_over_the_clean_slab's_highest_atom_but_H_ang": [3.64], "largest_move_of_a_slab_atom_but_H_ang": 0.02, "bader_charge_e": 0.03, "atoms'_Hirshfeld_moments_muB": [2.9], "moment_of_the_cell_muB": 3.0, "work_function_eV": 4.34}}, "free_atom's_unpaired_electrons": {"r²SCAN+rVV10": 3.0, "PBEsol": 3.0, "rev-vdW-DF2": 3.0}, "clean_slab_in_r²SCAN+rVV10": {"work_function_eV": 4.27}, "run_times": ["relaxations with a learned potential, and not DFT, 5 runs (51 to 52 atoms): 1 to 8 s each on one shared H100.", "search for a cluster's structures on the learned potential PET-MAD-S v1.6.0, 2 runs (51 to 52 atoms): 61 to 202 s each on 8 vCPUs (Intel Xeon).", "search for a cluster's structures on the learned potential PET-OMat-S v1.0.0, 2 runs (51 to 52 atoms): 108 to 278 s each on 8 vCPUs (AMD EPYC, Intel Xeon).", "r²SCAN+rVV10 points of a first look at a cluster, in the DFT code, 7 runs (51 to 52 atoms): 81 to 352 s each on 8 vCPUs (AMD EPYC, AMD EPYC 9755, Intel Xeon).", "r²SCAN+rVV10 points of a first look at a cluster (first steps chosen on PET-OMat-S v1.0.0, corrected to them), in the DFT code, 7 runs (51 to 52 atoms): 110 to 206 s each on 8 vCPUs (AMD EPYC, AMD EPYC 9755, Intel Xeon).", "r²SCAN+rVV10 points that relax a cluster, in the DFT code, 3 runs (52 atoms): 73 to 158 s each on 8 vCPUs (AMD EPYC 9755, Intel Xeon).", "r²SCAN+rVV10 points that relax a cluster (first steps chosen on PET-OMat-S v1.0.0, corrected to them), in the DFT code, 2 runs (51 to 52 atoms): 50 to 61 s each on 8 vCPUs (AMD EPYC, Intel Xeon).", "r²SCAN+rVV10 points that relax a cluster, with the search for lower states, in the DFT code, 3 runs (51 to 52 atoms): 264 to 606 s each on 16 vCPUs (Intel Xeon).", "PBEsol points that relax a cluster, with the search for lower states, in the DFT code (52 atoms): 200 s on 16 vCPUs (AMD EPYC 9755).", "rev-vdW-DF2 points that relax a cluster, with the search for lower states, in the DFT code (52 atoms): 147 s on 16 vCPUs (Intel Xeon).", "r²SCAN+rVV10 single points of a cluster lifted off its slab, with the search for lower states, in the DFT code (2 atoms): 90 s on 8 vCPUs (AMD EPYC 9755).", "r²SCAN+rVV10 scan of a sheet's lattice constant in the DFT code (2 atoms): 6 s on 8 vCPUs (AMD EPYC).", "r²SCAN+rVV10 relaxation of a clean slab (50 atoms): 83 s on 16 vCPUs (AMD EPYC).", "test of whether clusters break a slab's bonds, on the learned potential PET-MAD-S v1.6.0 (54 atoms): 101 s on 4 vCPUs (Intel Xeon).", "test of whether clusters break a slab's bonds, on the learned potential PET-OMat-S v1.0.0 (54 atoms): 131 s on 4 vCPUs (Intel Xeon).", "drawing of a cluster's random starts, 14 runs (51 to 56 atoms): 1 to 4 s each on 4 vCPUs (AMD EPYC, Intel Xeon).", "r²SCAN+rVV10 points of a first look at a cluster (first steps chosen on PET-MAD-S v1.6.0, corrected to them), in the DFT code (51 atoms): 164 s on 8 vCPUs (AMD EPYC).", "r²SCAN+rVV10 points that relax a cluster, with the search for lower states (first steps chosen on PET-OMat-S v1.0.0, corrected to them), in the DFT code (51 atoms): 640 s on 16 vCPUs (Intel Xeon).", "PBEsol scan of a sheet's lattice constant in the DFT code (2 atoms): 5 s on 8 vCPUs (AMD EPYC).", "PBEsol relaxation of a clean slab, 2 runs (50 atoms): 5 to 56 s each on 16 vCPUs (AMD EPYC).", "PBEsol points that relax a cluster, with the search for lower states (first steps chosen on PET-OMat-S v1.0.0, corrected to them), in the DFT code (51 atoms): 100 s on 16 vCPUs (AMD EPYC).", "rev-vdW-DF2 scan of a sheet's lattice constant in the DFT code (2 atoms): 8 s on 8 vCPUs (AMD EPYC).", "rev-vdW-DF2 relaxation of a clean slab, 2 runs (50 atoms): 7 to 63 s each on 16 vCPUs (AMD EPYC).", "rev-vdW-DF2 points that relax a cluster, with the search for lower states (first steps chosen on PET-OMat-S v1.0.0, corrected to them), in the DFT code (51 atoms): 77 s on 16 vCPUs (AMD EPYC).", "r²SCAN+rVV10 single point of a clean slab, with the search for lower states, in the DFT code (50 atoms): 63 s on 16 vCPUs (AMD EPYC).", "r²SCAN+rVV10 states of a free atom in the DFT code (1 atoms): 44 s on 8 vCPUs (AMD EPYC).", "PBEsol single point of a clean slab, with the search for lower states, in the DFT code (50 atoms): 43 s on 16 vCPUs (AMD EPYC).", "PBEsol states of a free atom in the DFT code (1 atoms): 13 s on 8 vCPUs (AMD EPYC).", "rev-vdW-DF2 single point of a clean slab, with the search for lower states, in the DFT code (50 atoms): 51 s on 16 vCPUs (AMD EPYC).", "rev-vdW-DF2 states of a free atom in the DFT code (1 atoms): 22 s on 8 vCPUs (AMD EPYC)."]}